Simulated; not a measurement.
{"formula": "CaCu8P4", "space_group": "I4/m", "property": "Bader charges", "method": {"name": "r²SCAN, with Bader's analysis of the density", "program": "our DFT code", "known_error": "In our tests on over 100 crystals, our DFT code's and VASP's mean charges of an element differed by 0.01 e in the median, and by about 0.3 e at most, in perchlorates, where our DFT code's match a calculation with all the electrons."}, "notes": ["Sites are numbered by element in the order of the structure's list, and are given only where an element's atoms differ by 0.05 e or more.", "A Bader charge is not an oxidation state: in a salt it's usually smaller, and in an alloy it also counts how the atoms share the space.", "Our own script averages the atoms' charges, and gives any maximum of the density on a bond between two like atoms of a non-metal or metalloid to those atoms.", "Electrons between the atoms, as in an electride, count as an atom's unless the density has a maximum there."], "structure": {"cell": {"a": 10.027, "c": 3.766}, "sites": [["Ca", "2a", 0, 0, 0], ["Cu", "8h", 0.0183, 0.3659, 0], ["Cu", "8h", 0.2255, 0.6655, 0], ["P", "8h", 0.2428, 0.4295, 0]], "relaxed_in": "r²SCAN", "starting_structure": "a guess, made by putting other elements into another crystal's structure, and relaxing or resizing it with learned potentials"}, "values": {"mean_charges_e": {"Ca": 1.52, "Cu": 0.23, "P": -0.85}, "charges_of_unlike_sites_e": {"Cu1": 0.2, "Cu2": 0.27}, "mean_basin_volumes_Å3": {"Ca": 15.5, "Cu": 11.7, "P": 20.1}}, "ground_state": {"method": "r²SCAN", "program": "our DFT code", "energy_above_hull_meV_per_atom": 59, "magnetic_order": "none"}, "run_times": {"this_property": ["Our DFT code, r²SCAN single point with Bader charges (13 atoms, 648 k-points): 21 s on 16 vCPUs (Intel Xeon)."]}}